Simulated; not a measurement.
{"series": "The wires of PdSi (MnP type) along [010]", "what_changes": "the diameter, and with it the cross-section's shape and any surplus element", "about": "These values are gathered from the members' own records, and the series may have further members that aren't given here. A pair of members is compared in the methods that have both. The methods disagree on it if two put it in opposite orders, each by more than any stated margin, and it's otherwise too close to tell if one is within that margin. Signs are counted likewise. A percentage is null where the mean size is within the margin. Agreement between methods doesn't show that they're right.", "quantities": [{"quantity": "the ballistic conductance per area along [010], in 1/(fΩ m²)", "methods_and_checks": ["Plane-wave DFT in VASP, for perfect, free-standing cuts through the crystal, relaxed in r²SCAN in their shortest repeat, and scaled to each other method's lattice. PBEsol+SOC has spin–orbit coupling. Sizes are nominal. The ballistic conductance counts the open channels at 300 K, and isn't a resistivity. It hasn't been checked against measurements."], "members": [{"member": "0.47 nm, of Pd2Si2", "note": "In r²SCAN, PBEsol, RPBE and PBEsol+SOC it has a gap, so only thermal carriers conduct, and their number is very unsure, as these functionals usually underestimate gaps. The work function is then counted from within that gap.", "r²SCAN": 0.127, "PBEsol": 0.101, "RPBE": 0.347, "PBEsol+SOC": 0.0836}, {"member": "0.57 nm, of Pd3Si3", "note": "In r²SCAN, PBEsol and RPBE it has a gap, so only thermal carriers conduct, and their number is very unsure, as these functionals usually underestimate gaps. The work function is then counted from within that gap. In PBEsol+SOC the conductance changes by over half within 0.1 eV of the chemical potential, so a small error in the levels would move it much.", "r²SCAN": 0.283, "PBEsol": 0.409, "RPBE": 0.214, "PBEsol+SOC": 0.405}, {"member": "0.87 nm, of Pd7Si7", "r²SCAN": 0.488, "PBEsol": 0.519, "RPBE": 0.447, "PBEsol+SOC": 0.52}, {"member": "0.99 nm, of Pd9Si9", "r²SCAN": 0.442, "PBEsol": 0.461, "RPBE": 0.455, "PBEsol+SOC": 0.459}, {"member": "1.36 nm, of Pd17Si17", "r²SCAN": 0.404, "PBEsol": 0.43, "RPBE": 0.419, "PBEsol+SOC": 0.428}], "agreement": {"margin": 0.01, "all methods": {"on_each_member's_sign": {"agree": 5, "disagree": 0}, "on_each_pair's_order": {"agree": 8, "disagree": 1, "too_close_to_tell": 1}}, "PBEsol against r²SCAN": {"on_each_member's_sign": {"agree": 5, "disagree": 0}, "on_each_pair's_order": {"agree": 10, "disagree": 0}, "mean_difference": 0.0352, "mean_absolute_difference_as_percent_of_the_mean_size": 13.1, "mean_absolute_difference_in_changes_between_members_as_percent_of_their_mean_size": 35.9}, "RPBE against r²SCAN": {"on_each_member's_sign": {"agree": 5, "disagree": 0}, "on_each_pair's_order": {"agree": 8, "disagree": 1, "too_close_to_tell": 1}, "mean_difference": 0.0276, "mean_absolute_difference_as_percent_of_the_mean_size": 20.5, "mean_absolute_difference_in_changes_between_members_as_percent_of_their_mean_size": 72.0}, "PBEsol+SOC against r²SCAN": {"on_each_member's_sign": {"agree": 5, "disagree": 0}, "on_each_pair's_order": {"agree": 10, "disagree": 0}, "mean_difference": 0.0303, "mean_absolute_difference_as_percent_of_the_mean_size": 13.7, "mean_absolute_difference_in_changes_between_members_as_percent_of_their_mean_size": 39.3}}}, {"quantity": "the excess energy over the bulk and any surplus element, for the nominal surface, in J/m²", "methods_and_checks": ["Plane-wave DFT in VASP, for perfect, free-standing cuts through the crystal, relaxed in r²SCAN in their shortest repeat, and scaled to each other method's lattice. PBEsol+SOC has spin–orbit coupling. Sizes are nominal. The ballistic conductance counts the open channels at 300 K, and isn't a resistivity. It hasn't been checked against measurements."], "members": [{"member": "0.47 nm, of Pd2Si2", "note": "In r²SCAN, PBEsol, RPBE and PBEsol+SOC it has a gap, so only thermal carriers conduct, and their number is very unsure, as these functionals usually underestimate gaps. The work function is then counted from within that gap.", "r²SCAN": 1.73, "PBEsol": 1.88, "RPBE": 1.34}, {"member": "0.57 nm, of Pd3Si3", "note": "In r²SCAN, PBEsol and RPBE it has a gap, so only thermal carriers conduct, and their number is very unsure, as these functionals usually underestimate gaps. The work function is then counted from within that gap. In PBEsol+SOC the conductance changes by over half within 0.1 eV of the chemical potential, so a small error in the levels would move it much.", "r²SCAN": 1.69, "PBEsol": 1.84, "RPBE": 1.3}, {"member": "0.87 nm, of Pd7Si7", "r²SCAN": 1.77, "PBEsol": 1.92, "RPBE": 1.38}, {"member": "0.99 nm, of Pd9Si9", "r²SCAN": 1.67, "PBEsol": 1.81, "RPBE": 1.29}, {"member": "1.36 nm, of Pd17Si17", "r²SCAN": 1.67, "PBEsol": 1.81, "RPBE": 1.3}], "agreement": {"margin": 0.03, "all methods": {"on_each_member's_sign": {"agree": 5, "disagree": 0}, "on_each_pair's_order": {"agree": 7, "disagree": 0, "too_close_to_tell": 3}}, "PBEsol against r²SCAN": {"on_each_member's_sign": {"agree": 5, "disagree": 0}, "on_each_pair's_order": {"agree": 7, "disagree": 0, "too_close_to_tell": 3}, "mean_difference": 0.146, "mean_absolute_difference_as_percent_of_the_mean_size": 8.6, "mean_absolute_difference_in_changes_between_members_as_percent_of_their_mean_size": 11.5}, "RPBE against r²SCAN": {"on_each_member's_sign": {"agree": 5, "disagree": 0}, "on_each_pair's_order": {"agree": 7, "disagree": 0, "too_close_to_tell": 3}, "mean_difference": -0.384, "mean_absolute_difference_as_percent_of_the_mean_size": 22.5, "mean_absolute_difference_in_changes_between_members_as_percent_of_their_mean_size": 19.2}}}]}